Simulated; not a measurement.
{"formula": "La2NiSb4", "space_group": "P-4m2", "property": "plasma frequency and Fermi velocity", "method": {"name": "r²SCAN+rVV10", "program": "The DFT code and BoltzTraP2 26.3.1", "known_error": "In our tests on 28 metals, its plasma frequencies missed the measured ones by 13% in the median and were mostly too high, most of all in the magnets Fe and FeSn, at 1.7 and 2.6 times the measured."}, "notes": ["BoltzTraP2 interpolated the bands from 276 irreducible k-points. The sums over the Fermi surface are at 300 K, without spin–orbit coupling. The plasma frequency is Drude's, unscreened. All electrons are taken to have one mean free path λ, which isn't calculated. Correlations that make electrons heavier are left out."], "values": {"plasma_frequency_eV": 3.4, "rms_fermi_velocity_1e5_m_per_s": 5.01, "resistivity_times_mean_free_path_1e-16_ohm_m2": 22.6, "lowest_plasma_frequency_eV": 1.23, "highest_plasma_frequency_eV": 4.07, "resistivity_times_mean_free_path_along_best_axis_1e-16_ohm_m2": 15.9, "resistivity_times_mean_free_path_along_worst_axis_1e-16_ohm_m2": 135}, "structure": {"cell": {"a": 4.39, "c": 9.921}, "sites": [["La", "2g", 0, 0.5, 0.2361], ["Ni", "1a", 0, 0, 0], ["Sb", "1c", 0.5, 0.5, 0.5], ["Sb", "1d", 0, 0, 0.5], ["Sb", "2g", 0, 0.5, 0.8824]], "relaxed_in": "r²SCAN+rVV10", "starting_structure": "a guess, made by putting other elements into another crystal's structure, and relaxing or resizing it with learned potentials"}, "ground_state": {"method": "r²SCAN+rVV10", "program": "dft", "energy_above_hull_meV_per_atom": 11, "magnetic_order": "none"}, "notes_on_the_results": {"notes": ["The plasma frequency is 4.07 eV in the ab plane and 1.23 along c, with a root mean square of 3.40. On their own k-mesh, these sums have 0.48 states per eV and atom at the Fermi level.", "The resistivity times λ is 15.9 × 10⁻¹⁶ Ω m² in the ab plane and 135 along c, with a harmonic mean of 22.6."]}, "run_times": {"this_property": ["r²SCAN+rVV10 single point with band energies (7 atoms, 256 k-points, bands at 50 k-points): 22 s on 4 vCPUs (AMD EPYC).", "r²SCAN+rVV10 single point with band energies, 4 runs (7 atoms, 256 k-points): from 11 s (bands at 126 k-points) to 21 s (bands at 320 k-points) on 16 vCPUs (AMD EPYC), summing to 64 s.", "BoltzTraP2, band interpolation and Boltzmann transport, 3 runs (7 atoms, 5 bands): from 4 s (50 irreducible k-points) to 6 s (126 irreducible k-points) on 4 vCPUs (AMD EPYC), summing to 14 s.", "Together these used 19 vCPU-minutes."]}}